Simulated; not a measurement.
{"formula": "Pd2ScO4", "space_group": "I4_1/a", "property": "Bader charges", "method": {"name": "r²SCAN, with Bader's analysis of the density", "program": "our DFT code", "known_error": "In our tests on over 100 crystals, our DFT code's and VASP's mean charges of an element differed by 0.01 e in the median, and by about 0.3 e at most, in perchlorates, where our DFT code's match a calculation with all the electrons."}, "notes": ["A Bader charge is not an oxidation state: in a salt it's usually smaller, and in an alloy it also counts how the atoms share the space.", "Our own script averages the atoms' charges, and gives any maximum of the density on a bond between two like atoms of a non-metal or metalloid to those atoms.", "Electrons between the atoms, as in an electride, count as an atom's unless the density has a maximum there."], "values": {"mean_charges_e": {"Pd": 1.02, "Sc": 2.15, "O": -1.05}, "mean_basin_volumes_Å3": {"Pd": 12.9, "Sc": 8.4, "O": 10.4}}, "structure": {"origin_choice": 2, "cell": {"a": 5.573, "c": 9.781}, "sites": [["Pd", "8c", 0, 0, 0], ["Sc", "4b", 0, 0.25, 0.625], ["O", "16f", 0.1678, 0.0732, 0.8225]], "relaxed_in": "r²SCAN", "starting_structure": "a guess, made by putting other elements into another crystal's structure, and relaxing or resizing it with learned potentials"}, "ground_state": {"method": "r²SCAN", "program": "our DFT code", "energy_above_hull_meV_per_atom": 33, "magnetic_order": "none"}, "run_times": {"this_property": ["Our DFT code, r²SCAN single point with Bader charges (14 atoms, 600 k-points): 9 s on 16 vCPUs (AMD EPYC)."]}}